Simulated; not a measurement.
{"material": "Fd-3m YPt₂(100) on F-43m BeS(100)", "family": "metals on semiconductors and insulators", "design": {"substrate": "BeS", "film": "YPt2", "fit": 1}, "method": "One abrupt interface between two stoichiometric slabs in vacuum, at 0 K, with the film strained to the substrate. Indices are on the axes of each space group's standard setting. Each crystal was relaxed beforehand in r²SCAN+rVV10 in VASP. The learned potential PET-MAD ranked its faces and endings, and with D3 chose the arrangement, and but for magnetic metals and some other magnets set the film's thinning and inner displacements and each slab's far face, which DFT holds as they are. r²SCAN+rVV10 in our DFT code (PAW, 480 eV, dipole correction) relaxed up to 6 Å on each side of the interface, and the same atoms of each slab alone, for up to three pairs of endings. The values are those of the pair with the highest work of separation less the cost of its two cuts, which is the potential's less what the bare slabs gain in DFT. Band edges are those of the unstrained bulk crystals in HSE06, plus any spin–orbit shift from r²SCAN in VASP, lined up by the atoms' potentials in each slab's middle, and followed to the interface along any field there.", "check_against_measurements": {"summary": "The barriers were compared with published measurements on 249 pairs, whatever face was measured and with a pair's two barriers related by its measured gap, and were 0.45 eV off for electrons and 0.53 for holes (root mean square), with the largest misses on wide gaps. Their differences between two substrates under one metal beat predicting none, though for electrons only narrowly without the gaps of over 5 eV, but those between two metals on one substrate didn't: they were 0.44 eV off against 0.38, though 70% of those measured at 0.2 eV or more had the right sign. The works were compared with those of 62 pairs, mostly from liquid drops on ceramics or glass and then raised by 28% (the median by which the solid metals' calculated surface energies exceed their liquids' measured surface tensions), and were 0.76 J/m² too high on average, most of all on nitrides, SiC and diamond, and their differences were worse than predicting none (1.04 against 0.54 J/m²). The dipole is unchecked. Where two metals' barriers were calculated to differ by 0.65 eV or more, the measured difference was typically a third of that, so a ranking of metals is the calculation's, and may not hold in real contacts. The 25 electron barriers that were calculated at 0.6 eV or less, with 1.5 eV or more for holes, were 0.5 eV too low on average. About a fifth of the library was added after this comparison: most of its magnets, ordered alloys and semimetals, every crystal of over 24 atoms, and those with Pr, Nd or a noble gas. Eleven electron barriers with those metals, seven of them Cr's, were then 0.77 eV off, or 0.43 without Cr on BN, which was 2.2 eV too low. Three more were stopped unfinished.", "properties": {"electron barrier": {"bar": "missed, with an error in a change of substrate of 0.63 eV, against a bar of 0.40 and 1.31 for predicting no change", "least_change_taken_as_resolved": "0.65 eV"}, "hole barrier": {"bar": "missed, with an error in a change of substrate of 0.80 eV, against a bar of 0.40 and 1.71 for predicting no change", "least_change_taken_as_resolved": "0.8 eV"}}, "failed": {"a barrier's change between two metals on one substrate": "an error of 0.44 eV, against a bar of 0.40 and 0.38 for predicting no change", "work of separation": "an error in a change of 1.04 J/m², against a bar of 0.45 and 0.54 for predicting no change"}}, "known_limit": "Against measurements of liquid metals on crystals with a gap, this method's works of separation did worse than predicting no change. They are those of ideal, clean faces, and can be many times the measured ones, above all on diamond, SiC and nitrides. Our DFT code often warns that a k-mesh, which is shifted off Γ, lacks the crystal's symmetry. For 107 bulk crystals with that warning, the HSE06 gaps were within 0.1 eV of VASP's. Its effect on the slabs is untested.", "warnings": ["Nothing tests how far the two crystals would react in time, or whether this interface could be grown. Other faces, endings or oxygen contents can give very different values."], "caution": "Some of these results are doubtful; see the notes after them.", "substrate": {"formula": "BeS", "space_group": "F-43m", "lattice_lengths_A": [4.865, 4.865, 4.865], "face": "(100)", "cells_in_the_ending": 2, "outer_planes_before_relaxing": "Be, S₂ at 1.2 Å, Be₂ at 2.4 Å", "on_the_relaxed_bare_face": "each element's outermost atom lies at a depth of 0.0 Å for Be and 0.2 Å for S", "hse06_gap_eV": 4.08, "r2scan_rvv10_gap_without_spin_orbit_coupling_eV": 3.53, "spin_orbit_coupling_included": false, "bare_ionisation_energy_eV": 6.62, "bare_electron_affinity_eV": 2.54}, "film": {"formula": "YPt2", "space_group": "Fd-3m", "lattice_lengths_A": [7.633, 7.633, 7.633], "face": "(100)", "cells_in_the_ending": 1, "outer_planes_before_relaxing": "Y, Pt₂ at 1.0 Å, Y at 1.9 Å, Pt₂ at 2.9 Å", "on_the_relaxed_bare_face": "each element's outermost atom lies at a depth of 0.0 Å for Y and 0.8 Å for Pt", "note": "The lattice lengths are the unstrained crystal's, and the bare levels the strained film's.", "bare_work_function_eV": 3.05}, "fit": "4 cells of YPt₂(100) on 10 of BeS(100), with [011] along [02-1], in 118.3 Å² and 244 atoms; the film is strained by +0.8% and +0.8% in the plane and −0.7% along its normal", "values": {"electron_barrier_eV": 1.25, "hole_barrier_eV": 2.83, "work_of_separation_J_per_m2": 2.08, "shortest_distance_across_A": 2.14, "interface_dipole_eV": -0.74}, "standard_errors": {}, "definitions": {"electron_barrier_eV": "The substrate's conduction edge less the Fermi level.", "hole_barrier_eV": "The Fermi level less the substrate's valence edge.", "work_of_separation_J_per_m2": "The energy to part the interface into two relaxed slabs, with the film still strained.", "shortest_distance_across_A": "The shortest distance between an atom of the substrate and one of the film.", "interface_dipole_eV": "How far joining raises the film's levels against the substrate's, from where a common vacuum level puts them."}, "search": ["the learned potential PET-MAD, with D3's dispersion, relaxed 96 placings of 6 pairs of endings, and has a work of separation of 2.29 J/m² for this one", "BeS(100) is made neutral by a partly filled outer plane, and ends, before relaxing and in 2 cells of its face, in Be, S₂ at 1.2 Å, Be₂ at 2.4 Å", "YPt₂ ends, before relaxing and in one cell of its face, in Y, Pt₂ at 1.0 Å, Y at 1.9 Å, Pt₂ at 2.9 Å"], "other_endings": ["in the same DFT with YPt₂ ending in Pt, Y at 1.0 Å, Pt₂ at 1.9 Å, Y at 2.9 Å (the cut goes through a plane of Pt₂, and leaves it partly filled, with Pt), which ranks 0.22 J/m² behind: electron barrier 1.59 eV, hole barrier 2.48 eV, dipole −0.21 eV and work of separation 1.80 J/m², with a bare work function of 3.93 eV for YPt₂ and Pt–Be nearest across (its joined cell's furthest atom, of Pt, moved 2.28 Å; less sure, for a rearranged joined cell)", "in the same DFT with YPt₂ ending in Pt₂, Y at 1.0 Å, Pt₂ at 1.9 Å, Y at 2.9 Å, which ranks 0.51 J/m² behind: electron barrier 1.78 eV, hole barrier 2.30 eV, dipole +0.12 eV and work of separation 1.57 J/m², with a bare work function of 4.45 eV for YPt₂ and Pt–Be nearest across (its joined cell's furthest atom, of Y, moved 1.46 Å; less sure, for a rearranged joined cell)"], "bonding": "shortest distance across 2.14 Å (Pt–Be, the film's atom first); contacts within 1.17 times their covalent radii and 0.7 Å of both atoms' shortest: Pt–Be 5.9 per nm² at 2.14–2.40 Å, Y–S 11.0 per nm² at 2.67–3.31 Å, Y–Be 1.7 per nm² at 3.08–3.12 Å", "structure": {"cell_A": [[-3.44, 10.32, 0.0], [-10.32, -3.44, 0.0], [0.0, 0.0, 44.8]], "symbols": "Be S S Be Be S S Be Be S S Be Be S S Be Be S S Be Be S S Be Be S S Be Be S S Be Be S S Be Be S S Be Be S S Be Be S S Be Be S S Be Be S S Be Be S S Be Be S S Be Be S S Be Be S S Be Be S S Be Be S S Be Be S S Be Be S S Be Be S S Be Be S S Be Be S S Be Be S S Be Be S S Be Be S S Be Be S S Be Be S S Be Be S S Be Be S S Be Be S S Be Be S S Be Be S S Be Be S S Be Be S S Be Be S S Be Be S S Be Be S S Be Pt Pt Y Pt Pt Y Pt Pt Y Pt Pt Y Pt Pt Y Pt Pt Y Pt Pt Y Pt Pt Y Pt Pt Y Pt Pt Y Pt Pt Y Pt Pt Y Pt Pt Y Pt Pt Y Pt Pt Y Pt Pt Y Pt Pt Y Pt Pt Y Pt Pt Y Pt Pt Y Pt Pt Y Pt Pt Y Pt Pt Y Pt Pt Y Pt Pt Y Pt Pt Y Pt Pt Y Pt Pt Y", "substrate_atoms": 160, "positions_from_the_learned_potential_A": [[-10.32, 3.44, 6.69], [-6.88, 5.02, 6.85], [-6.88, 1.86, 6.85], [-8.6, 5.16, 8.1], [-8.6, 1.72, 8.1], [-8.61, 3.44, 9.33], [-5.15, 3.44, 9.33], [-10.32, 3.44, 10.55], [-6.88, 3.44, 10.54], [-6.88, 5.16, 11.74], [-6.88, 1.72, 11.74], [-8.6, 5.16, 12.96], [-8.6, 1.72, 12.96], [-8.6, 3.44, 14.17], [-5.16, 3.44, 14.17], [-10.32, 3.44, 15.39], [-6.88, 3.44, 15.39], [-6.88, 5.16, 16.61], [-6.88, 1.72, 16.61], [-8.6, 5.16, 17.82], [-8.6, 1.72, 17.82], [-8.6, 3.44, 19.04], [-5.16, 3.44, 19.04], [-10.32, 3.39, 20.2], [-6.89, 3.4, 20.23], [-6.89, 5.14, 21.49], [-6.87, 1.77, 21.54], [-8.69, 5.7, 22.19], [-5.06, 5.16, 22.68], [-8.69, 2.7, 24.7], [-5.13, 3.53, 24.03], [-8.16, 0.68, 25.35], [-10.32, -3.44, 6.69], [-6.88, -1.86, 6.85], [-10.32, 5.3, 6.85], [-8.6, -1.72, 8.1], [-12.04, 5.16, 8.1], [-12.05, 6.88, 9.33], [-8.59, 6.88, 9.33], [-3.44, 10.32, 10.55], [-10.32, 6.88, 10.54], [-6.88, -1.72, 11.74], [-10.32, 5.16, 11.74], [-8.6, -1.72, 12.96], [-12.04, 5.16, 12.96], [-12.04, 6.88, 14.17], [-8.6, 6.88, 14.17], [0.0, 0.0, 15.39], [-10.32, 6.88, 15.39], [-6.88, -1.72, 16.61], [-10.32, 5.16, 16.61], [-8.6, -1.72, 17.82], [-12.04, 5.16, 17.82], [-12.04, 6.88, 19.04], [-8.6, 6.88, 19.04], [-3.45, 10.3, 20.22], [-10.33, 6.89, 20.18], [-6.83, -1.72, 21.38], [-10.41, 5.12, 21.4], [-8.53, -1.92, 22.54], [-5.14, -1.56, 22.6], [-11.93, 6.79, 23.89], [-8.74, 6.94, 23.77], [-10.33, 6.26, 25.22], [-3.44, 3.44, 6.69], [-10.32, 1.58, 6.85], [-10.32, -1.58, 6.85], [-1.72, 5.16, 8.1], [-1.72, 1.72, 8.1], [-1.73, 3.44, 9.33], [-8.59, -0.0, 9.33], [-3.44, 3.44, 10.55], [-10.32, 0.0, 10.54], [-10.32, 1.72, 11.74], [-10.32, -1.72, 11.74], [-1.72, 5.16, 12.96], [-1.72, 1.72, 12.96], [-1.72, 3.44, 14.17], [-8.6, -0.0, 14.17], [-3.44, 3.44, 15.39], [-10.32, -0.0, 15.39], [-10.32, 1.72, 16.61], [-10.32, -1.72, 16.61], [-1.72, 5.16, 17.82], [-1.72, 1.72, 17.82], [-1.72, 3.44, 19.04], [-8.6, -0.0, 19.04], [-3.43, 3.42, 20.23], [-10.31, -0.0, 20.25], [-10.3, 1.74, 21.48], [-10.31, -1.76, 21.44], [-1.72, 5.13, 22.65], [-8.61, 1.65, 22.73], [-1.66, 3.45, 23.96], [-8.53, -0.2, 23.59], [-10.16, -0.41, 24.8], [-6.88, 6.88, 6.69], [-3.44, 8.46, 6.85], [-3.44, 5.3, 6.85], [-5.16, 8.6, 8.1], [-5.16, 5.16, 8.1], [-5.17, 6.88, 9.33], [-12.03, 3.44, 9.33], [-6.88, 6.88, 10.55], [-3.44, 6.88, 10.54], [-3.44, 8.6, 11.74], [-3.44, 5.16, 11.74], [-5.16, 8.6, 12.96], [-5.16, 5.16, 12.96], [-5.16, 6.88, 14.17], [-12.04, 3.44, 14.17], [-6.88, 6.88, 15.39], [-3.44, 6.88, 15.39], [-3.44, 8.6, 16.61], [-3.44, 5.16, 16.61], [-5.16, 8.6, 17.82], [-5.16, 5.16, 17.82], [-5.16, 6.88, 19.04], [-12.04, 3.44, 19.04], [-6.87, 6.92, 20.21], [-3.44, 6.87, 20.24], [-3.46, 8.59, 21.46], [-3.42, 5.14, 21.43], [-5.19, 8.64, 22.65], [-12.09, 5.11, 22.69], [-5.32, 6.89, 23.8], [-12.14, 3.38, 23.88], [-3.64, 6.83, 24.89], [-6.88, 0.0, 6.69], [-3.44, 1.58, 6.85], [-6.88, 8.74, 6.85], [-5.16, 1.72, 8.1], [-8.6, 8.6, 8.1], [-5.17, -0.0, 9.33], [-1.71, -0.0, 9.33], [-6.88, -0.0, 10.55], [-3.44, 0.0, 10.54], [-3.44, 1.72, 11.74], [-6.88, 8.6, 11.74], [-5.16, 1.72, 12.96], [-8.6, 8.6, 12.96], [-5.16, -0.0, 14.17], [-1.72, -0.0, 14.17], [-6.88, -0.0, 15.39], [-3.44, 0.0, 15.39], [-3.44, 1.72, 16.61], [-6.88, 8.6, 16.61], [-5.16, 1.72, 17.82], [-8.6, 8.6, 17.82], [-5.16, -0.0, 19.04], [-1.72, -0.0, 19.04], [-6.88, 0.05, 20.23], [-3.44, 0.05, 20.24], [-3.42, 1.74, 21.52], [-6.87, 8.64, 21.43], [-5.14, 1.8, 22.77], [-1.66, 1.72, 22.7], [-5.05, 0.05, 23.95], [-1.61, 0.0, 23.95], [-3.23, 0.63, 25.03], [-10.15, 2.18, 38.11], [-7.73, 2.99, 38.1], [-8.07, 0.01, 37.54], [-5.05, -0.43, 36.32], [-5.92, 2.17, 36.32], [-8.93, 2.59, 35.49], [-6.79, 0.44, 34.49], [-9.35, -0.42, 34.49], [-6.34, 3.45, 33.55], [-8.5, 1.3, 32.62], [-7.64, -1.28, 32.62], [-5.49, 0.87, 31.68], [-10.22, 2.15, 30.8], [-7.67, 3.03, 30.62], [-8.12, 0.12, 29.83], [-5.1, -0.53, 28.97], [-5.83, 2.08, 28.8], [-8.46, 2.67, 27.51], [-6.9, 0.16, 27.15], [-9.51, -0.41, 26.86], [-7.21, 5.05, 24.85], [-4.99, 3.9, 38.11], [-2.57, 4.71, 38.1], [-2.91, 1.73, 37.54], [-10.21, -2.15, 36.32], [-11.08, 0.45, 36.32], [-3.77, 4.31, 35.49], [-1.63, 2.16, 34.49], [-4.19, 1.3, 34.49], [-11.5, 1.73, 33.55], [-3.34, 3.02, 32.62], [-2.48, 0.44, 32.62], [-10.65, -0.85, 31.68], [-5.11, 3.87, 30.73], [-2.44, 4.78, 30.77], [-2.96, 2.07, 29.6], [-10.3, -2.24, 28.73], [-10.98, 0.4, 28.95], [-4.43, 3.8, 26.73], [-1.84, 2.39, 26.93], [-4.05, 0.92, 27.04], [-11.48, 1.88, 26.1], [-11.87, 7.34, 38.11], [-9.45, 8.14, 38.1], [-9.79, 5.17, 37.54], [-6.77, 4.73, 36.32], [-7.64, 7.33, 36.32], [-10.65, 7.75, 35.49], [-8.51, 5.6, 34.49], [-11.07, 4.74, 34.49], [-8.06, 8.61, 33.55], [-10.22, 6.46, 32.62], [-9.36, 3.88, 32.62], [-7.21, 6.03, 31.68], [-12.0, 7.31, 30.74], [-9.39, 8.07, 30.74], [-9.75, 5.03, 29.75], [-6.74, 4.64, 28.54], [-7.5, 7.23, 29.01], [-10.85, 7.75, 28.09], [-8.72, 5.95, 27.01], [-11.16, 5.02, 26.97], [-8.19, 8.61, 26.03], [-6.71, 9.06, 38.11], [-4.29, 9.86, 38.1], [-4.63, 6.89, 37.54], [-11.93, 3.01, 36.32], [-12.8, 5.61, 36.32], [-5.49, 9.47, 35.49], [-3.35, 7.32, 34.49], [-5.91, 6.46, 34.49], [-13.22, 6.89, 33.55], [-5.06, 8.18, 32.62], [-4.2, 5.6, 32.62], [-12.37, 4.31, 31.68], [-6.85, 9.02, 30.88], [-4.25, 9.95, 30.79], [-4.48, 6.44, 29.56], [-11.7, 3.02, 28.79], [-12.96, 5.44, 28.94], [-5.59, 9.38, 28.27], [-3.32, 7.12, 26.99], [-5.93, 6.67, 26.86], [-13.49, 6.73, 26.04]], "relaxed_positions_A": [[-10.32, 3.44, 6.69], [-6.88, 5.02, 6.85], [-6.88, 1.86, 6.85], [-8.6, 5.16, 8.1], [-8.6, 1.72, 8.1], [-8.61, 3.44, 9.33], [-5.15, 3.44, 9.33], [-10.32, 3.44, 10.55], [-6.88, 3.44, 10.54], [-6.88, 5.16, 11.74], [-6.88, 1.72, 11.74], [-8.6, 5.16, 12.96], [-8.6, 1.72, 12.96], [-8.6, 3.44, 14.17], [-5.16, 3.44, 14.17], [-10.32, 3.44, 15.39], [-6.88, 3.44, 15.39], [-6.88, 5.16, 16.61], [-6.88, 1.72, 16.61], [-8.6, 5.16, 17.82], [-8.6, 1.72, 17.82], [-8.6, 3.44, 19.04], [-5.16, 3.44, 19.04], [-10.32, 3.4, 20.23], [-6.89, 3.41, 20.26], [-6.88, 5.14, 21.48], [-6.86, 1.76, 21.55], [-8.68, 5.63, 22.26], [-5.05, 5.14, 22.7], [-8.68, 2.74, 24.69], [-5.11, 3.53, 24.06], [-8.2, 0.68, 25.42], [-10.32, -3.44, 6.69], [-6.88, -1.86, 6.85], [-10.32, 5.3, 6.85], [-8.6, -1.72, 8.1], [-12.04, 5.16, 8.1], [-12.05, 6.88, 9.33], [-8.59, 6.88, 9.33], [-3.44, 10.32, 10.55], [-10.32, 6.88, 10.54], [-6.88, -1.72, 11.74], [-10.32, 5.16, 11.74], [-8.6, -1.72, 12.96], [-12.04, 5.16, 12.96], [-12.04, 6.88, 14.17], [-8.6, 6.88, 14.17], [0.0, 0.0, 15.39], [-10.32, 6.88, 15.39], [-6.88, -1.72, 16.61], [-10.32, 5.16, 16.61], [-8.6, -1.72, 17.82], [-12.04, 5.16, 17.82], [-12.04, 6.88, 19.04], [-8.6, 6.88, 19.04], [-3.45, 10.3, 20.25], [-10.33, 6.89, 20.2], [-6.83, -1.73, 21.39], [-10.4, 5.13, 21.42], [-8.52, -1.92, 22.59], [-5.12, -1.57, 22.63], [-11.93, 6.78, 23.91], [-8.74, 6.92, 23.8], [-10.35, 6.3, 25.29], [-3.44, 3.44, 6.69], [-10.32, 1.58, 6.85], [-10.32, -1.58, 6.85], [-1.72, 5.16, 8.1], [-1.72, 1.72, 8.1], [-1.73, 3.44, 9.33], [-8.59, -0.0, 9.33], [-3.44, 3.44, 10.55], [-10.32, 0.0, 10.54], [-10.32, 1.72, 11.74], [-10.32, -1.72, 11.74], [-1.72, 5.16, 12.96], [-1.72, 1.72, 12.96], [-1.72, 3.44, 14.17], [-8.6, 0.0, 14.17], [-3.44, 3.44, 15.39], [-10.32, 0.0, 15.39], [-10.32, 1.72, 16.61], [-10.32, -1.72, 16.61], [-1.72, 5.16, 17.82], [-1.72, 1.72, 17.82], [-1.72, 3.44, 19.04], [-8.6, 0.0, 19.04], [-3.43, 3.42, 20.25], [-10.31, -0.0, 20.27], [-10.29, 1.75, 21.49], [-10.3, -1.76, 21.44], [-1.71, 5.14, 22.68], [-8.61, 1.66, 22.77], [-1.64, 3.46, 23.96], [-8.51, -0.19, 23.62], [-10.15, -0.39, 24.81], [-6.88, 6.88, 6.69], [-3.44, 8.46, 6.85], [-3.44, 5.3, 6.85], [-5.16, 8.6, 8.1], [-5.16, 5.16, 8.1], [-5.17, 6.88, 9.33], [-12.03, 3.44, 9.33], [-6.88, 6.88, 10.55], [-3.44, 6.88, 10.54], [-3.44, 8.6, 11.74], [-3.44, 5.16, 11.74], [-5.16, 8.6, 12.96], [-5.16, 5.16, 12.96], [-5.16, 6.88, 14.17], [-12.04, 3.44, 14.17], [-6.88, 6.88, 15.39], [-3.44, 6.88, 15.39], [-3.44, 8.6, 16.61], [-3.44, 5.16, 16.61], [-5.16, 8.6, 17.82], [-5.16, 5.16, 17.82], [-5.16, 6.88, 19.04], [-12.04, 3.44, 19.04], [-6.86, 6.91, 20.24], [-3.44, 6.87, 20.26], [-3.45, 8.59, 21.47], [-3.42, 5.13, 21.43], [-5.18, 8.65, 22.68], [-12.09, 5.09, 22.74], [-5.3, 6.88, 23.77], [-12.17, 3.37, 23.91], [-3.69, 6.79, 24.95], [-6.88, 0.0, 6.69], [-3.44, 1.58, 6.85], [-6.88, 8.74, 6.85], [-5.16, 1.72, 8.1], [-8.6, 8.6, 8.1], [-5.17, -0.0, 9.33], [-1.71, -0.0, 9.33], [-6.88, -0.0, 10.55], [-3.44, 0.0, 10.54], [-3.44, 1.72, 11.74], [-6.88, 8.6, 11.74], [-5.16, 1.72, 12.96], [-8.6, 8.6, 12.96], [-5.16, 0.0, 14.17], [-1.72, 0.0, 14.17], [-6.88, 0.0, 15.39], [-3.44, 0.0, 15.39], [-3.44, 1.72, 16.61], [-6.88, 8.6, 16.61], [-5.16, 1.72, 17.82], [-8.6, 8.6, 17.82], [-5.16, 0.0, 19.04], [-1.72, 0.0, 19.04], [-6.88, 0.04, 20.26], [-3.44, 0.05, 20.26], [-3.42, 1.75, 21.52], [-6.87, 8.64, 21.43], [-5.14, 1.79, 22.82], [-1.66, 1.73, 22.72], [-5.03, 0.02, 23.97], [-1.6, 0.03, 23.97], [-3.2, 0.58, 25.1], [-10.18, 2.18, 38.15], [-7.75, 2.98, 38.13], [-8.1, 0.01, 37.58], [-5.08, -0.43, 36.35], [-5.94, 2.17, 36.35], [-8.95, 2.59, 35.52], [-6.81, 0.44, 34.53], [-9.38, -0.42, 34.52], [-6.37, 3.45, 33.58], [-8.52, 1.3, 32.66], [-7.66, -1.28, 32.66], [-5.51, 0.87, 31.71], [-10.25, 2.15, 30.82], [-7.68, 3.02, 30.66], [-8.16, 0.14, 29.85], [-5.13, -0.51, 29.0], [-5.84, 2.11, 28.81], [-8.5, 2.71, 27.54], [-6.93, 0.19, 27.19], [-9.53, -0.44, 26.88], [-7.17, 5.09, 24.93], [-5.02, 3.9, 38.15], [-2.59, 4.7, 38.13], [-2.94, 1.73, 37.58], [-10.24, -2.15, 36.35], [-11.1, 0.45, 36.35], [-3.79, 4.31, 35.52], [-1.65, 2.16, 34.53], [-4.22, 1.3, 34.52], [-11.53, 1.73, 33.58], [-3.36, 3.02, 32.66], [-2.5, 0.44, 32.66], [-10.67, -0.85, 31.71], [-5.13, 3.88, 30.76], [-2.47, 4.8, 30.78], [-2.96, 2.07, 29.66], [-10.28, -2.23, 28.77], [-11.01, 0.41, 28.95], [-4.45, 3.8, 26.83], [-1.85, 2.28, 26.98], [-4.09, 0.93, 27.08], [-11.51, 1.85, 26.17], [-11.9, 7.34, 38.15], [-9.47, 8.14, 38.13], [-9.82, 5.17, 37.58], [-6.8, 4.72, 36.35], [-7.66, 7.33, 36.35], [-10.67, 7.75, 35.52], [-8.53, 5.6, 34.53], [-11.1, 4.74, 34.52], [-8.09, 8.61, 33.58], [-10.24, 6.46, 32.66], [-9.38, 3.88, 32.66], [-7.23, 6.03, 31.71], [-12.05, 7.28, 30.8], [-9.45, 8.06, 30.75], [-9.78, 5.03, 29.79], [-6.79, 4.66, 28.61], [-7.56, 7.27, 28.99], [-10.87, 7.75, 28.13], [-8.74, 5.91, 27.02], [-11.18, 5.02, 27.01], [-8.23, 8.61, 26.12], [-6.74, 9.06, 38.15], [-4.31, 9.86, 38.13], [-4.66, 6.89, 37.58], [-11.96, 3.0, 36.35], [-12.82, 5.61, 36.35], [-5.51, 9.47, 35.52], [-3.37, 7.32, 34.53], [-5.94, 6.46, 34.52], [-13.25, 6.89, 33.58], [-5.08, 8.18, 32.66], [-4.22, 5.6, 32.66], [-12.39, 4.31, 31.71], [-6.91, 9.0, 30.94], [-4.32, 9.95, 30.79], [-4.53, 6.49, 29.63], [-11.72, 3.03, 28.81], [-13.01, 5.46, 28.95], [-5.63, 9.41, 28.29], [-3.35, 7.12, 27.03], [-5.92, 6.67, 26.93], [-13.49, 6.73, 26.11]], "largest_force_eV_per_A": 0.024}, "notes_on_the_results": {"warnings": ["BeS's bare levels, and so the dipole, are those of its partly filled plane, and may be far from a real surface's. So may the line-up, where the crystals hardly bond.", "The joined cell has rearranged, moving an atom of Be in BeS by 3.1 Å and an atom of Y in YPt₂ by 2.1 Å, and another search could end elsewhere."]}, "run_times": ["structure search with the learned potential PET-MAD and D3 (244 atoms): 1,411 s on 16 vCPUs (AMD EPYC).", "r²SCAN+rVV10 potentials and edges of a bulk crystal in our DFT code (2 atoms): 4 s on 16 vCPUs (AMD EPYC).", "HSE06 band edges of a bulk crystal in our DFT code (2 atoms): 6 s on 16 vCPUs (AMD EPYC).", "r²SCAN+rVV10 relaxation of a slab in our DFT code, 7 runs (84 to 244 atoms): 70 to 623 s each on 16 vCPUs (AMD EPYC, Intel Xeon).", "r²SCAN+rVV10 single point of a slab in our DFT code, 3 runs (244 atoms): 379 to 658 s each on 60 vCPUs (AMD EPYC).", "r²SCAN+rVV10 single point of a slab in our DFT code, 4 runs (84 to 160 atoms): 169 to 347 s each on 16 vCPUs (AMD EPYC, Intel Xeon)."]}